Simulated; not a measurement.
{"subject": "Segregation of Ag to the Σ5 (310)[001] symmetric tilt boundary of Rh (fcc)", "series": ["Guests at the Σ5 (310)[001] symmetric tilt boundary of Rh (fcc), in which the guest changes", "Ag at the grain boundaries of Rh (fcc), in which the boundary changes", "Ag at the Σ5 (310)[001] symmetric tilt boundary of fcc metals, in which the host changes"], "method": "Plane-wave PAW r²SCAN, at a cutoff of 450 eV, with no spin–orbit coupling, zero-point energy or entropy. The periodic cell has 152 sites and one guest for every 0.91 nm² of the boundary, 9.7 Å from its images. Its size is fixed, and its second boundary, whose atoms are held, is 11.8 Å away. The learned potential PET-MAD proposed forms at the boundary from 21 starts. r²SCAN relaxed 6 of those forms, mostly the likeliest to be lowest. The perfect crystal, in a cell of 108 sites, was searched likewise. The starts had the guest both on sites and in holes, and an atom that it replaces goes to the perfect crystal. A guest beside a vacancy wasn't tried, and a large one may lie lower there. Relaxations ran to 0.015 eV/Å, looser than the program's default, on 4 k-points with a Gaussian smearing of 0.25 eV. Each energy is a single point on 28 k-points, at a smearing of 0.15 eV, with a search for lower electronic states, extrapolated to no smearing. In those the program solves a few k-points and interpolates to the rest, which isn't its default, and the search's trials take a coarser mesh. The other cells' meshes are about as dense. The other methods are such single points on r²SCAN's lowest structures, scaled to their own volume of Rh: PBEsol (360 eV, lengths × 0.9943) and RPBE (360 eV, lengths × 1.0142). Neighbours are an element's atoms up to 1.25 times as far as its nearest. A segregation energy is a form's energy less that of the guest's lowest form in the perfect crystal, so a negative one means that the boundary binds it. Whether the guest would dissolve or precipitate isn't tested.", "known_errors": "In our tests on 14 cases in metals, twice the area moved the lowest segregation energy by 0.04 eV on average (6% of the mean size, and at most 0.20 eV), and the change in the work of separation by 0.05 eV on average (5% of the mean size, and at most 0.39 eV). Harder searches on other potentials found a form over 0.05 eV lower, in the bulk or at the boundary, in none of 40 random cases, and on the faces in 1 of 40.", "lab_check": "This sort missed its lab check, of segregation energies in metals. Differences between guests' enthalpies in one metal were off by 0.43 eV, or 139% of their measured size. The median of three of our higher-energy boundaries stood for a polycrystal. Ours is the lowest site's energy at 0 K, while a measurement is made hot, and averages over many sites.", "clean_boundary": {"method": "r²SCAN", "crystal": "fcc", "sigma": 5, "disorientation_deg": 36.87, "energy_J_m2": 1.458, "excess_volume_A": 0.35, "work_of_separation_J_m2": 4.14, "roomiest_hole_radius_A": 2.08, "roomiest_hole_radius_in_the_bulk_A": 1.9, "repeat_in_coincidence_cells": 1, "found_by": "A search of 3,467 trials on interatomic potentials, ranked by the learned PET-MAD, varied the grains' slide, the boundary's number of atoms and its repeat, at the crystal's composition. r²SCAN relaxed the lowest candidates, and this is the lowest of those that ended soundly, or the simplest that ties with it."}, "in_the_perfect_crystal": [{"form": "in place of Rh", "r²SCAN": {"site_without_the_guest": {"neighbours": "12 Rh at a mean 2.69 Å", "Voronoi_volume_A3": 13.7}, "guest_to_neighbours_A": {"Rh": [2.73, 2.73, 2.73, 2.73, 2.73, 2.73, 2.73, 2.73, 2.73, 2.73, 2.73, 2.73]}, "guest_Voronoi_volume_A3": 14.4, "largest_move_of_the_host_A": 0.04, "guest_Bader_charge_e": 0.06}}], "at_the_boundary": [{"form": "in place of Rh, 1.0 Å from the plane (the roomiest site)", "such_places_per_nm2": 8.76, "r²SCAN": {"site_without_the_guest": {"neighbours": "11 Rh at a mean 2.78 Å", "Voronoi_volume_A3": 16.0}, "guest_to_neighbours_A": {"Rh": [2.71, 2.71, 2.75, 2.75, 2.84, 2.84, 2.86, 2.88, 2.88, 2.95, 3.12, 3.36, 3.36]}, "guest_Voronoi_volume_A3": 17.0, "largest_move_of_the_host_A": 0.11, "guest_Bader_charge_e": 0.12, "segregation_energy_eV": -0.75}}, {"form": "in place of Rh, 0.6 Å from the plane", "such_places_per_nm2": 8.76, "r²SCAN": {"site_without_the_guest": {"neighbours": "9 Rh at a mean 2.63 Å", "Voronoi_volume_A3": 14.4}, "guest_to_neighbours_A": {"Rh": [2.52, 2.67, 2.67, 2.67, 2.71, 2.76, 2.76, 2.8, 2.8]}, "guest_Voronoi_volume_A3": 15.6, "largest_move_of_the_host_A": 0.1, "guest_Bader_charge_e": 0.0, "segregation_energy_eV": -0.29}}, {"form": "in place of Rh, 2.9 Å from the plane", "such_places_per_nm2": 8.76, "r²SCAN": {"site_without_the_guest": {"neighbours": "12 Rh at a mean 2.69 Å", "Voronoi_volume_A3": 13.8}, "guest_to_neighbours_A": {"Rh": [2.66, 2.68, 2.73, 2.73, 2.73, 2.73, 2.73, 2.74, 2.74, 2.75, 2.8, 2.8]}, "guest_Voronoi_volume_A3": 14.5, "largest_move_of_the_host_A": 0.08, "guest_Bader_charge_e": 0.06, "segregation_energy_eV": -0.12}}, {"form": "in place of Rh, 2.3 Å from the plane", "such_places_per_nm2": 8.76, "r²SCAN": {"site_without_the_guest": {"neighbours": "11 Rh at a mean 2.67 Å", "Voronoi_volume_A3": 14.2}, "guest_to_neighbours_A": {"Rh": [2.63, 2.63, 2.7, 2.7, 2.72, 2.73, 2.73, 2.76, 2.76, 2.78, 2.83, 3.28]}, "guest_Voronoi_volume_A3": 15.0, "largest_move_of_the_host_A": 0.09, "guest_Bader_charge_e": 0.07, "segregation_energy_eV": -0.12}}, {"form": "in place of Rh, 1.8 Å from the plane", "such_places_per_nm2": 8.76, "r²SCAN": {"site_without_the_guest": {"neighbours": "10 Rh at a mean 2.64 Å", "Voronoi_volume_A3": 14.3}, "guest_to_neighbours_A": {"Rh": [2.51, 2.63, 2.69, 2.69, 2.7, 2.7, 2.71, 2.72, 2.8, 2.8]}, "guest_Voronoi_volume_A3": 15.2, "largest_move_of_the_host_A": 0.08, "guest_Bader_charge_e": 0.05, "segregation_energy_eV": -0.08}}, {"form": "in place of Rh, 3.5 Å from the plane (the tightest site)", "such_places_per_nm2": 8.76, "r²SCAN": {"site_without_the_guest": {"neighbours": "12 Rh at a mean 2.68 Å", "Voronoi_volume_A3": 13.7}, "guest_to_neighbours_A": {"Rh": [2.68, 2.68, 2.72, 2.72, 2.72, 2.73, 2.74, 2.74, 2.74, 2.74, 2.77, 2.86]}, "guest_Voronoi_volume_A3": 14.5, "largest_move_of_the_host_A": 0.14, "guest_Bader_charge_e": 0.07, "segregation_energy_eV": 0.03}}], "lowest_form": {"segregation_energy_eV": {"r²SCAN": -0.75, "PBEsol": -0.72, "RPBE": -0.71}, "agreement": "The methods agree on the sign. In r²SCAN, PBEsol and RPBE the boundary binds the guest. They span 0.04 eV, or 5% of the largest."}, "cohesion": {"method": "The cell is parted at the weakest cut that was found for the clean boundary (others may be as weak) by 13 Å of vacuum, with a dipole correction, and relaxed. The change in the work of separation is the guest's energy on the faces less that in its lowest form at the boundary (Rice and Wang's measure), so a positive one strengthens it and a negative one embrittles it. This is ideal brittle parting, with no plasticity, and it matters only as far as the guest gathers there. r²SCAN relaxed 3 of the potential's forms on the faces.", "lab_check": "This sort passed its lab check, of the sign of a guest's effect on cohesion in metals. Most of those measurements are loose, and the size of the change is unchecked.", "with_the_guest_in_its_lowest_form_on_or_just_under_either_face": {"form": "in place of Rh, 0.3 Å beyond the outermost plane of a face", "r²SCAN": {"site_without_the_guest": {"neighbours": "6 Rh at a mean 2.61 Å"}, "guest_off_that_site_A": 0.32, "guest_to_neighbours_A": {"Rh": [2.78, 2.78, 2.8, 2.8, 2.82, 2.84]}, "largest_move_of_the_host_A": 0.06, "guest_Bader_charge_e": 0.08, "change_in_work_function_eV": -0.07, "segregation_energy_eV": -1.68}, "change_in_work_of_separation_eV_per_guest": {"r²SCAN": -0.93, "PBEsol": -0.98, "RPBE": -0.94}, "at_this_coverage": {"r²SCAN": {"J_m2": -0.16, "percent_of_the_clean_work": -3.9}}, "agreement": "The methods agree on the sign. In r²SCAN, PBEsol and RPBE it lowers the work of separation of the boundary. They span 0.05 eV, or 5% of the largest."}, "with_the_guest_left_where_that_cut_finds_it": {"form": "in place of Rh, 0.2 Å beneath the outermost plane of a face", "r²SCAN": {"site_without_the_guest": {"neighbours": "8 Rh at a mean 2.65 Å"}, "guest_off_that_site_A": 0.37, "guest_to_neighbours_A": {"Rh": [2.76, 2.76, 2.78, 2.78, 2.86, 2.86, 2.87, 2.89]}, "largest_move_of_the_host_A": 0.08, "guest_Bader_charge_e": 0.06, "change_in_work_function_eV": -0.07, "segregation_energy_eV": -1.23}, "change_in_work_of_separation_eV_per_guest": {"r²SCAN": -0.48, "PBEsol": -0.47, "RPBE": -0.47}, "at_this_coverage": {"r²SCAN": {"J_m2": -0.08, "percent_of_the_clean_work": -2.0}}, "agreement": "The methods agree on the sign. In r²SCAN, PBEsol and RPBE it lowers the work of this parting, which isn't the easiest. They span 0.01 eV, or 2% of the largest."}}, "structure": {"about": "The lowest form at the boundary, relaxed in r²SCAN, in Å, from the guest outwards. The boundary is normal to z.", "cell": [[7.601, 6.009, 0.0], [-7.601, 6.009, 0.0], [0.0, 0.0, 23.541]], "atoms": "Ag 0.00 0.00 0.00; Rh 1.97 1.24 1.39; Rh -1.97 1.24 1.39; Rh 1.94 -1.93 0.20; Rh -1.94 -1.93 0.20; Rh -1.94 1.83 -0.98; Rh 1.94 1.83 -0.98; Rh 0.00 -2.43 -1.50; Rh 1.91 -0.61 -2.07; Rh -1.91 -0.61 -2.07; Rh 0.00 1.23 -2.68; Rh 0.00 0.70 3.04; Rh -1.90 -1.12 2.53; Rh 1.90 -1.12 2.53; Rh 0.00 -2.92 1.78; Rh 0.00 3.10 1.79; Rh -3.79 0.02 -0.20; Rh 3.80 0.02 -0.20; Rh 0.00 3.61 -1.47; Rh 0.00 -1.17 -3.88; Rh -1.91 4.14 0.21; Rh 1.91 4.14 0.21; Rh 0.00 -1.71 4.26; Rh -1.90 -4.21 -1.00; Rh 1.90 -4.21 -1.00; Rh -3.81 -2.39 -1.50; Rh 3.81 -2.39 -1.50; Rh 1.90 2.48 3.66; Rh -1.90 2.48 3.66; Rh -3.80 1.22 -2.71; Rh 3.80 1.22 -2.71; Rh -1.90 -2.98 -3.33; Rh 1.90 -2.98 -3.33; Rh -1.89 3.03 -3.33; Rh 1.89 3.03 -3.33; Rh -1.89 0.61 -4.47; Rh 1.89 0.61 -4.47; Rh -3.82 0.68 3.08; Rh 3.82 0.68 3.08; Rh 3.80 -2.91 1.83; Rh -3.80 -2.91 1.83; Rh -1.89 0.08 4.89; Rh 1.90 0.08 4.89; Rh 1.89 -3.53 3.65; Rh -1.89 -3.53 3.65; Rh 0.00 -4.80 -2.71; Rh -3.80 -1.18 -3.91; Rh 3.80 -1.18 -3.91; Rh 0.00 2.43 -5.11; Rh 0.00 1.88 5.48; Rh -3.80 -1.72 4.28; Rh 3.80 -1.72 4.28; Rh -5.70 1.19 1.37; Rh 5.70 1.19 1.37; Rh 0.00 -5.98 -0.19; Rh 0.00 4.29 4.28; Rh -5.70 -0.60 -2.07; Rh 5.70 -0.60 -2.07; Rh 0.00 -5.33 3.05; Rh 0.00 4.83 -3.90; Rh 0.00 -3.58 -5.10; Rh -1.89 -1.77 -5.72; Rh 1.90 -1.77 -5.72; Rh 0.00 0.02 -6.30; Rh 5.70 -1.12 2.55; Rh -5.70 -1.12 2.55; Rh 0.00 -0.54 6.67; Rh -1.90 -2.34 6.05; Rh 1.90 -2.34 6.05; Rh -3.80 2.42 -5.10; Rh 3.80 2.43 -5.10; Rh 0.00 -4.13 5.48; Rh -3.80 1.88 5.48; Rh 3.81 1.88 5.48; Rh -5.70 0.61 -4.49; Rh 5.70 0.61 -4.49; Rh -1.90 3.67 6.06; Rh 1.90 3.67 6.06; Rh -3.79 0.02 -6.30; Rh 3.80 0.02 -6.30; Rh -1.90 1.82 -6.87; Rh 1.90 1.82 -6.87; Rh -1.90 4.24 -5.72; Rh 1.91 4.24 -5.72; Rh -5.70 0.08 4.91; Rh 5.71 0.08 4.90; Rh -1.90 1.27 7.30; Rh 1.90 1.27 7.30; Rh -3.80 -0.54 6.68; Rh 3.80 -0.54 6.68; Rh 0.00 -2.38 -7.50; Rh -1.90 -4.19 -6.88; Rh 1.90 -4.19 -6.88; Rh 0.00 3.63 -7.50; Rh -1.89 -0.56 -8.13; Rh 1.90 -0.56 -8.13; Rh 0.00 -2.95 7.88; Rh 0.00 3.06 7.88; Rh 0.00 5.47 6.68; Rh 0.00 -5.99 -6.30; Rh 1.90 -1.16 8.45; Rh -1.90 -1.16 8.45; Rh -3.80 -2.38 -7.50; Rh 3.80 -2.38 -7.50; Rh 0.00 1.23 -8.72; Rh 0.00 0.64 9.08; Rh -3.80 -2.95 7.88; Rh 3.80 -2.95 7.88; Rh -5.70 1.27 7.30; Rh 5.70 1.27 7.30; Rh -3.80 1.24 -8.72; Rh 3.80 1.23 -8.72; Rh -1.90 -2.96 -9.21; Rh -3.80 0.65 9.08; Rh 1.90 -2.96 -9.21; Rh 3.80 0.64 9.08; Rh -1.90 3.05 -9.21; Rh 1.90 3.05 -9.21; Rh 0.00 -4.77 -8.72; Rh -5.69 -0.56 -8.13; Rh 5.71 -0.56 -8.13; Rh 0.00 -1.17 -9.99; Rh -1.90 2.46 9.71; Rh 1.90 2.46 9.71; Rh -5.70 -1.16 8.45; Rh 5.70 -1.16 8.45; Rh 0.00 -1.76 10.29; Rh -1.90 -3.55 9.71; Rh 1.90 -3.55 9.71; Rh 0.00 -5.36 9.08; Rh -1.90 0.73 -10.40; Rh 1.90 0.73 -10.40; Rh -3.80 -1.17 -9.99; Rh 3.80 -1.17 -9.99; Rh -1.90 0.04 10.79; Rh 1.90 0.04 10.79; Rh 0.00 4.84 -9.99; Rh -3.80 -1.76 10.29; Rh 3.80 -1.76 10.29; Rh 0.00 4.25 10.29; Rh 0.00 1.83 11.57; Rh -5.70 0.73 -10.40; Rh 5.70 0.73 -10.40; Rh -1.90 -2.27 -11.57; Rh 1.90 -2.27 -11.57; Rh -5.70 0.04 10.79; Rh 5.70 0.04 10.79; Rh 0.00 -4.18 11.57; Rh -1.90 3.74 -11.57; Rh 1.90 3.74 -11.57; Rh -3.80 1.83 11.57; Rh 3.80 1.83 11.57"}, "run_times": ["relaxations with the learned potential PET-MAD, which propose the guest's sites, 3 runs (108 to 152 atoms): 88 to 275 s each on 16 vCPUs (AMD EPYC, Intel Xeon).", "r²SCAN relaxation, 12 runs (108 to 152 atoms): 100 to 658 s each on 8 vCPUs (AMD EPYC, Intel Xeon).", "r²SCAN single point, with a search for lower electronic states, in the DFT code, 3 runs (108 to 152 atoms): 33 to 50 s each on one H200.", "PBEsol stresses of the perfect crystal, for its lattice, in the DFT code (1 atoms): 6 s on 16 vCPUs (AMD EPYC).", "PBEsol single point, with a search for lower electronic states, in the DFT code, 2 runs (108 atoms): 144 to 359 s each on 8 vCPUs (AMD EPYC).", "RPBE stresses of the perfect crystal, for its lattice, in the DFT code (1 atoms): 5 s on 16 vCPUs (AMD EPYC).", "RPBE single point, with a search for lower electronic states, in the DFT code, 2 runs (108 atoms): 247 to 429 s each on 8 vCPUs (AMD EPYC).", "r²SCAN single point, with a search for lower electronic states, in the DFT code, 7 runs (152 atoms): 1,406 to 3,318 s each on 16 vCPUs (AMD EPYC, Intel Xeon).", "PBEsol single point, with a search for lower electronic states, in the DFT code, 2 runs (152 atoms): 404 to 1,247 s each on 16 vCPUs (AMD EPYC, Intel Xeon).", "RPBE single point, with a search for lower electronic states, in the DFT code, 2 runs (152 atoms): 365 to 835 s each on 16 vCPUs (AMD EPYC, Intel Xeon).", "r²SCAN relaxation, 4 runs (152 to 153 atoms): 290 to 867 s each on 16 vCPUs (AMD EPYC, AMD EPYC 9755, Intel Xeon).", "r²SCAN relaxation (152 atoms): 18 s on one H100.", "r²SCAN single point, with a search for lower electronic states, in the DFT code, 3 runs (152 to 153 atoms): 141 to 308 s each on one H100.", "PBEsol single point, with a search for lower electronic states, in the DFT code, 2 runs (152 atoms): 33 to 38 s each on one H100.", "PBEsol single point, with a search for lower electronic states, in the DFT code (152 atoms): 39 s on one H200.", "RPBE single point, with a search for lower electronic states, in the DFT code, 2 runs (152 atoms): 37 to 38 s each on one H100.", "RPBE single point, with a search for lower electronic states, in the DFT code (152 atoms): 33 s on one H200."]}